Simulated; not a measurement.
{"title": "Ordered monolayers of R–PO(OH)₂ (R = benzyl) on bare Co(0001)", "method": "Plane-wave PAW DFT in VASP 6.6.1, at 0 K with no vibrations. rev-vdW-DF2 relaxed the structures, and r²SCAN+rVV10, optB88-vdW and BEEF-vdW are single points on those. The three vdW-DFs use VASP's recommended PAW datasets at 500 eV, and r²SCAN+rVV10 harder ones at 600 eV. The single points have real-space projectors, a dipole correction and on a metal a finer mesh of k-points than the relaxations. Smearing is Gaussian, of 0.15 eV on a metal and otherwise 0.03, and energies are extrapolated to none. At each density, rigid molecules with extended chains were packed from random starts, the learned potential PET-MAD-S with D3 relaxed and varied the best of those, and DFT relaxed the lowest few. The free molecule is the lowest of up to four conformers, with its chain extended. A second search on the potential began from the lowest arrangements of the heads and their protons that it had found with ethyl tails. Where a layer seemed to lie too high it had a further start, which was built from a like layer with another tail or on a like face, or came from a longer search on the potential. Further searches started with a ring lying flat on the face, and at each density also with an upright molecule beside it. That one had to stay bound to the face. The face is a ferromagnet, with collinear spins.", "known_errors": "This kind of calculation missed our marks against measured monolayers, each of which was compared at its measured density, or else at the one with the lowest energy per molecule. For 33 layers the change of work function was off by 0.5 to 0.6 eV (69 to 87%, by the functional), mostly too negative, which is about as poor as guessing one value. Only 8 of those were measured from a clean face, and there rev-vdW-DF2 was off by 0.4 eV (56%). The tilts of 22 were off by 23° (109%), mostly too large. The thicknesses of 13 were off by 18%, and the densities of 18 by 19%, both mostly too small. The energies are unchecked. A second, harder search of 55 random layers found a packing over 0.1 eV lower for 3 of them, by up to 0.3 eV (16%). It moved their changes of work function, which depend strongly on the packing, by about 0.14 eV (12%) on average, and by up to 1.6 eV. Finer k-points moved 16 layers' energies by at most 0.02 eV (0.3% on average). The layer is a perfect crystal with at most three molecules in its cell, on a flat face. So small a cell can space the heads unevenly, which overstates a layer's crowding. A real layer has disordered chains, domains and pinholes, and may rebuild the face, as thiolates do on Cu, Ag and Au by binding adatoms. The search started from the stated form of the head, with acidic protons free to move, so another form may be lower. No barrier to forming the layer, or to its falling apart, was calculated. The energies leave out the entropy that a gas loses on binding, and any solvent, so they don't by themselves say which density forms. ", "face": {"name": "bare Co(0001)", "made": "The slab was cut from the bulk crystal, with 4 atomic layers. The lowest 2 are held at the bulk's places. It keeps the lattice constants of r²SCAN+rVV10, and was relaxed again in each layer's own cell."}, "molecule": {"formula": "C₇H₉O₃P", "smiles": "OP(=O)(O)Cc1ccccc1", "R": "benzyl"}, "equation": "R–PO(OH)₂ → RPO₃H* + ½ H₂", "notation": "* marks what is on the face, and a negative energy is downhill from the clean face and the gas. A tilt is from the face's normal, and the thickness runs from the clean face's highest atom to each molecule's highest, both other than H, and is averaged over the cell's molecules. The change of work function is that of the vacuum level over the face, against that under the slab. The change of moment is the whole cell's spin less the clean slab's, and is uncertain by about 0.2 μB, a third of a thiolate's.", "layers": [{"molecules_per_nm²": 4.76, "area_per_molecule_Å²": 21.0, "molecules_in_the_cell": 2, "k_points": "5×8, and 4×6 in r²SCAN+rVV10", "energy_of_the_equation_per_molecule_eV": {"rev-vdW-DF2": -2.16, "r²SCAN+rVV10": -2.34, "optB88-vdW": -2.45, "BEEF-vdW": -1.43}, "energy_per_area_in_rev-vdW-DF2_eV_per_nm²": -10.3, "change_of_work_function_eV": {"rev-vdW-DF2": -1.54, "r²SCAN+rVV10": -1.55, "optB88-vdW": -1.47, "BEEF-vdW": -1.37}, "change_of_moment_per_molecule_μB": {"rev-vdW-DF2": -0.1, "r²SCAN+rVV10": 0.2, "optB88-vdW": -0.1, "BEEF-vdW": -0.1}, "work_function_of_the_clean_slab_eV": {"rev-vdW-DF2": 5.23, "r²SCAN+rVV10": 5.13, "optB88-vdW": 5.23, "BEEF-vdW": 5.14}, "tilt_of_each_tail_degrees": [19, 20], "thickness_Å": 8.2, "each_molecule's_bonds_to_the_face_Å": ["O–Co 2.09, O–Co 2.09, O–Co 2.16", "O–Co 2.09, O–Co 2.10, O–Co 2.16"], "packings_relaxed_with_the_potential": 239, "DFT's_other_packings_above_it_eV_per_molecule": [0.16, 0.16, 0.16]}, {"molecules_per_nm²": 3.81, "area_per_molecule_Å²": 26.3, "molecules_in_the_cell": 2, "k_points": "4×8, and 3×6 in r²SCAN+rVV10", "energy_of_the_equation_per_molecule_eV": {"rev-vdW-DF2": -2.13, "r²SCAN+rVV10": -2.28, "optB88-vdW": -2.39, "BEEF-vdW": -1.47}, "energy_per_area_in_rev-vdW-DF2_eV_per_nm²": -8.1, "change_of_work_function_eV": {"rev-vdW-DF2": -1.84, "r²SCAN+rVV10": -1.89, "optB88-vdW": -1.78, "BEEF-vdW": -1.65}, "change_of_moment_per_molecule_μB": {"rev-vdW-DF2": -0.1, "r²SCAN+rVV10": 0.4, "optB88-vdW": -0.1, "BEEF-vdW": -0.1}, "work_function_of_the_clean_slab_eV": {"rev-vdW-DF2": 5.23, "r²SCAN+rVV10": 5.12, "optB88-vdW": 5.23, "BEEF-vdW": 5.14}, "tilt_of_each_tail_degrees": [51, 44], "thickness_Å": 7.5, "each_molecule's_bonds_to_the_face_Å": ["O–Co 2.13, O–Co 2.19, O–Co 2.21", "O–Co 2.00, O–Co 2.08, O–Co 2.12"], "packings_relaxed_with_the_potential": 234, "DFT's_other_packings_above_it_eV_per_molecule": [0.03, 0.08, 0.13, 0.14]}, {"molecules_per_nm²": 3.17, "area_per_molecule_Å²": 31.5, "molecules_in_the_cell": 2, "k_points": "5×6, and 4×4 in r²SCAN+rVV10", "energy_of_the_equation_per_molecule_eV": {"rev-vdW-DF2": -2.27, "r²SCAN+rVV10": -2.39, "optB88-vdW": -2.32, "BEEF-vdW": -0.98}, "energy_per_area_in_rev-vdW-DF2_eV_per_nm²": -7.2, "change_of_work_function_eV": {"rev-vdW-DF2": -0.59, "r²SCAN+rVV10": -0.67, "optB88-vdW": -0.53, "BEEF-vdW": -0.4}, "change_of_moment_per_molecule_μB": {"rev-vdW-DF2": -0.8, "r²SCAN+rVV10": 0.0, "optB88-vdW": -0.8, "BEEF-vdW": -0.6}, "work_function_of_the_clean_slab_eV": {"rev-vdW-DF2": 5.23, "r²SCAN+rVV10": 5.13, "optB88-vdW": 5.22, "BEEF-vdW": 5.13}, "tilt_of_each_tail_degrees": [103, 67], "thickness_Å": 5.0, "each_molecule's_bonds_to_the_face_Å": ["C–Co 1.99, C–Co 2.00, C–Co 2.02, O–Co 2.07, O–Co 2.07, C–Co 2.19, C–Co 2.23, C–Co 2.29, C–Co 2.30, O–Co 2.34, C–Co 2.34", "O–Co 2.03, O–Co 2.18"], "packings_relaxed_with_the_potential": 236, "DFT's_other_packings_above_it_eV_per_molecule": [0.17], "doubts": ["Some of these results are doubtful; see the notes after them."], "notes_on_the_results": {"doubts": ["A ring has leant over, and binds the metal through its own carbons, so its values are unlike an upright layer's, which in BEEF-vdW is often the lower."]}}], "between_the_densities": {"molecules_per_nm²_with_the_lowest_energy_per_molecule": {"rev-vdW-DF2": 3.17, "r²SCAN+rVV10": 3.17, "optB88-vdW": 4.76, "BEEF-vdW": 3.81}, "one_density_is_within_0.05_eV_of_the_lowest_in_every_method": false, "energy_of_each_added_molecule_eV": {"from 3.17 to 3.81 per nm²": {"rev-vdW-DF2": -1.4, "r²SCAN+rVV10": -1.8, "optB88-vdW": -2.7, "BEEF-vdW": -4.0}, "from 3.81 to 4.76 per nm²": {"rev-vdW-DF2": -2.3, "r²SCAN+rVV10": -2.6, "optB88-vdW": -2.7, "BEEF-vdW": -1.3}}, "note": "An added molecule's energy is a small difference between two layers, which magnifies their errors several times."}, "structure_of_one_layer": {"molecules_per_nm²": 4.76, "cell_Å": [[-0.0, 8.533, 0.0], [-4.927, 0.0, 0.0], [0.0, 0.0, 36.0]], "atoms_Å": ["Co -2.46 1.42 1.00 held", "Co -1.23 0.71 3.00 held", "Co -2.46 1.42 5.04", "Co -1.26 0.69 7.04", "Co -3.69 3.56 1.00 held", "Co -2.46 2.84 3.00 held", "Co -3.70 3.57 5.02", "Co -2.44 2.86 6.92", "Co 0.00 1.42 1.00 held", "Co -3.69 0.71 3.00 held", "Co -0.02 1.42 5.05", "Co -3.71 0.73 6.97", "Co -1.23 3.56 1.00 held", "Co 0.00 2.84 3.00 held", "Co -1.22 3.57 5.04", "Co 0.04 2.84 6.97", "Co -2.46 5.69 1.00 held", "Co -1.23 4.98 3.00 held", "Co -2.45 5.69 5.05", "Co -1.20 4.95 7.04", "Co -3.69 7.82 1.00 held", "Co -2.46 7.11 3.00 held", "Co -3.69 7.83 5.02", "Co -2.50 7.11 6.97", "Co 0.00 5.69 1.00 held", "Co -3.69 4.98 3.00 held", "Co -0.01 5.68 5.04", "Co -3.68 5.00 6.97", "Co -1.23 7.82 1.00 held", "Co 0.00 7.11 3.00 held", "Co -1.24 7.83 5.04", "Co -0.02 7.13 6.93", "O 0.92 10.56 8.68", "P -0.10 10.10 9.76", "O -1.16 9.17 9.13", "O -0.77 11.34 10.44", "C 0.78 9.24 11.08", "C 0.38 9.60 12.49", "C -0.71 9.00 13.13", "C -1.00 9.32 14.46", "C -0.22 10.25 15.16", "C 0.86 10.86 14.52", "C 1.16 10.53 13.19", "H -0.98 12.17 9.84", "H 1.85 9.48 10.92", "H 0.66 8.16 10.88", "H -1.33 8.27 12.61", "H -1.85 8.85 14.95", "H -0.45 10.49 16.20", "H 1.49 11.58 15.04", "H 2.03 10.97 12.71", "O -1.31 4.90 9.13", "P -2.37 5.84 9.76", "O -3.39 6.29 8.67", "O -1.71 7.08 10.44", "C -3.26 4.98 11.09", "C -2.84 5.33 12.49", "C -1.74 4.73 13.12", "C -1.43 5.05 14.45", "C -2.21 5.98 15.15", "C -3.29 6.59 14.52", "C -3.60 6.27 13.20", "H -1.49 7.91 9.84", "H -3.15 3.90 10.89", "H -4.32 5.23 10.93", "H -1.13 4.00 12.59", "H -0.58 4.58 14.93", "H -1.96 6.22 16.19", "H -3.91 7.32 15.05", "H -4.47 6.72 12.73"]}, "run_times": ["rev-vdW-DF2 relaxation of a molecule in VASP, with the learned potential PET-MAD-S choosing the steps, 4 runs (20 atoms): 367 to 584 s each on 32 vCPUs (AMD EPYC).", "single points of a molecule in VASP, in rev-vdW-DF2, optB88-vdW, BEEF-vdW (20 atoms): 721 s on 32 vCPUs (AMD EPYC).", "single points of a molecule in VASP, in r²SCAN+rVV10 (20 atoms): 303 s on 32 vCPUs (AMD EPYC).", "rev-vdW-DF2 relaxation of a molecule in VASP, with the learned potential PET-MAD-S choosing the steps (2 atoms): 160 s on 8 vCPUs (AMD EPYC).", "single points of a molecule in VASP, in rev-vdW-DF2, optB88-vdW, BEEF-vdW (2 atoms): 206 s on 8 vCPUs (AMD EPYC).", "single points of a molecule in VASP, in r²SCAN+rVV10 (2 atoms): 183 s on 8 vCPUs (AMD EPYC).", "search over packings with the learned potential PET-MAD-S and D3, 15 runs (56 to 86 atoms): 355 to 1,252 s each on 32 vCPUs (AMD EPYC, Intel Xeon).", "rev-vdW-DF2 relaxation in VASP, with the learned potential PET-MAD-S choosing the steps, 10 runs (70 to 86 atoms): 4,148 to 8,644 s each on 32 vCPUs (AMD EPYC, Intel Xeon).", "rev-vdW-DF2 relaxation in VASP, with the learned potential PET-MAD-S choosing the steps, 14 runs (24 to 48 atoms): 1,883 to 7,225 s each on 16 vCPUs (AMD EPYC, Intel Xeon).", "single points in VASP, in rev-vdW-DF2, optB88-vdW, BEEF-vdW, with spin, 14 runs (24 to 86 atoms): 3,136 to 13,588 s each on 32 vCPUs (AMD EPYC, Intel Xeon).", "single points in VASP, in r²SCAN+rVV10, with spin, 6 runs (32 to 86 atoms): 9,577 to 19,377 s each on 32 vCPUs (AMD EPYC, Intel Xeon).", "search over packings with the learned potential PET-MAD-S and D3, 7 runs (36 to 43 atoms): 309 to 579 s each on 16 vCPUs (AMD EPYC, Intel Xeon)."]}